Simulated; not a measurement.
{"material": "Fm-3m TiN(100) on P4/nmm BaHfN₂(001)", "family": "metals on semiconductors and insulators", "design": {"substrate": "BaHfN2", "film": "TiN", "fit": 1}, "method": "One abrupt interface between two stoichiometric slabs in vacuum, at 0 K, with the film strained to the substrate. Indices are on the axes of each space group's standard setting. Each crystal was relaxed beforehand in r²SCAN+rVV10 in VASP. The learned potential PET-MAD ranked its faces and endings, and with D3 chose the arrangement, and but for magnetic metals and some other magnets set the film's thinning and inner displacements and each slab's far face, which DFT holds as they are. r²SCAN+rVV10 in our DFT code (PAW, 480 eV, dipole correction) relaxed up to 6 Å on each side of the interface, and the same atoms of each slab alone, for up to three pairs of endings. The values are those of the pair with the highest work of separation less the cost of its two cuts, which is the potential's less what the bare slabs gain in DFT. Band edges are those of the unstrained bulk crystals in HSE06, plus any spin–orbit shift from r²SCAN in VASP, lined up by the atoms' potentials in each slab's middle, and followed to the interface along any field there.", "check_against_measurements": {"summary": "The barriers were compared with published measurements on 249 pairs, whatever face was measured and with a pair's two barriers related by its measured gap, and were 0.45 eV off for electrons and 0.53 for holes (root mean square), with the largest misses on wide gaps. Their differences between two substrates under one metal beat predicting none, though for electrons only narrowly without the gaps of over 5 eV, but those between two metals on one substrate didn't: they were 0.44 eV off against 0.38, though 70% of those measured at 0.2 eV or more had the right sign. The works were compared with those of 62 pairs, mostly from liquid drops on ceramics or glass and then raised by 28% (the median by which the solid metals' calculated surface energies exceed their liquids' measured surface tensions), and were 0.76 J/m² too high on average, most of all on nitrides, SiC and diamond, and their differences were worse than predicting none (1.04 against 0.54 J/m²). The dipole is unchecked. Where two metals' barriers were calculated to differ by 0.65 eV or more, the measured difference was typically a third of that, so a ranking of metals is the calculation's, and may not hold in real contacts. The 25 electron barriers that were calculated at 0.6 eV or less, with 1.5 eV or more for holes, were 0.5 eV too low on average. About a fifth of the library was added after this comparison: most of its magnets, ordered alloys and semimetals, every crystal of over 24 atoms, and those with Pr, Nd or a noble gas. Eleven electron barriers with those metals, seven of them Cr's, were then 0.77 eV off, or 0.43 without Cr on BN, which was 2.2 eV too low. Three more were stopped unfinished.", "properties": {"electron barrier": {"bar": "missed, with an error in a change of substrate of 0.63 eV, against a bar of 0.40 and 1.31 for predicting no change", "least_change_taken_as_resolved": "0.65 eV"}, "hole barrier": {"bar": "missed, with an error in a change of substrate of 0.80 eV, against a bar of 0.40 and 1.71 for predicting no change", "least_change_taken_as_resolved": "0.8 eV"}}, "failed": {"a barrier's change between two metals on one substrate": "an error of 0.44 eV, against a bar of 0.40 and 0.38 for predicting no change", "work of separation": "an error in a change of 1.04 J/m², against a bar of 0.45 and 0.54 for predicting no change"}}, "known_limit": "Against measurements of liquid metals on crystals with a gap, this method's works of separation did worse than predicting no change. They are those of ideal, clean faces, and can be many times the measured ones, above all on diamond, SiC and nitrides.", "warnings": ["Nothing tests how far the two crystals would react in time, or whether this interface could be grown. Other faces, endings or oxygen contents can give very different values."], "caution": "Some of these results are doubtful; see the notes after them.", "substrate": {"formula": "BaHfN2", "space_group": "P4/nmm", "lattice_lengths_A": [4.123, 4.123, 8.356], "face": "(001)", "cells_in_the_ending": 1, "outer_planes_before_relaxing": "BaN, Hf at 2.2 Å, N₂ at 2.9 Å", "on_the_relaxed_bare_face": "each element's outermost atom lies at a depth of 0.0 Å for Ba, 0.3 Å for N and 2.2 Å for Hf", "hse06_gap_eV": 2.14, "r2scan_rvv10_gap_without_spin_orbit_coupling_eV": 1.6, "spin_orbit_coupling_included": true, "bare_ionisation_energy_eV": 2.55, "bare_electron_affinity_eV": 0.41}, "film": {"formula": "TiN", "space_group": "Fm-3m", "lattice_lengths_A": [4.233, 4.233, 4.233], "face": "(100)", "cells_in_the_ending": 1, "outer_planes_before_relaxing": "TiN, TiN at 2.1 Å", "on_the_relaxed_bare_face": "each element's outermost atom lies at a depth of 0.0 Å for N and 0.2 Å for Ti", "note": "The lattice lengths are the unstrained crystal's, and the bare levels the strained film's.", "bare_work_function_eV": 2.74}, "fit": "2 cells of TiN(100) on 1 of BaHfN₂(001), with [010] along [100], in 17.0 Å² and 48 atoms; the film is strained by −2.6% and −2.6% in the plane and +1.1% along its normal", "values": {"electron_barrier_eV": -0.41, "hole_barrier_eV": 2.55, "work_of_separation_J_per_m2": 0.97, "shortest_distance_across_A": 2.05, "interface_dipole_eV": 2.74}, "standard_errors": {"electron_barrier_eV": 0.41, "hole_barrier_eV": 0.41, "interface_dipole_eV": 0.41}, "definitions": {"electron_barrier_eV": "The substrate's conduction edge less the Fermi level.", "hole_barrier_eV": "The Fermi level less the substrate's valence edge.", "work_of_separation_J_per_m2": "The energy to part the interface into two relaxed slabs, with the film still strained.", "shortest_distance_across_A": "The shortest distance between an atom of the substrate and one of the film.", "interface_dipole_eV": "How far joining raises the film's levels against the substrate's, from where a common vacuum level puts them.", "standard_errors": "Rough allowances for tied endings, a field in a slab, charge in r²SCAN's bands or a semimetal's gap on the k-mesh. They aren't statistical, and leave out the method's own error."}, "search": ["the learned potential PET-MAD, with D3's dispersion, relaxed 32 placings, and has a work of separation of 1.17 J/m² for this one", "BaHfN₂ ends, before relaxing and in one cell of its face, in BaN, Hf at 2.2 Å, N₂ at 2.9 Å", "TiN ends, before relaxing and in one cell of its face, in TiN, TiN at 2.1 Å"], "other_endings": [], "bonding": "shortest distance across 2.05 Å (Ti–N, the film's atom first); contacts within 1.17 times their covalent radii and 0.7 Å of both atoms' shortest: Ti–N 5.9 per nm² at 2.05 Å, Ti–Ba 5.9 per nm² at 2.81 Å, N–Ba 23.5 per nm² at 3.24 Å", "structure": {"cell_A": [[4.123, 0.0, 0.0], [0.0, 4.123, 0.0], [0.0, 0.0, 50.4]], "symbols": "Ba N Hf N N Hf N Ba Ba N Hf N N Hf N Ba Ba N Hf N N Hf N Ba Ti N Ti N Ti N Ti N Ti N Ti N Ti N Ti N Ti N Ti N Ti N Ti N", "substrate_atoms": 24, "positions_from_the_learned_potential_A": [[0.0, 2.06, 7.35], [2.05, 4.12, 7.7], [2.06, 4.12, 9.66], [0.0, 4.12, 10.38], [2.06, 2.06, 10.38], [0.0, 2.06, 11.09], [0.0, 2.06, 13.07], [2.06, 0.0, 13.29], [0.0, 2.06, 15.82], [2.06, 0.0, 16.04], [2.06, 0.0, 18.02], [0.0, 0.0, 18.73], [2.06, 2.06, 18.73], [0.0, 2.06, 19.45], [0.0, 2.06, 21.43], [2.06, 0.0, 21.64], [0.0, 2.06, 24.18], [2.06, 0.0, 24.39], [2.06, 0.0, 26.36], [0.0, 0.0, 27.13], [2.06, 2.06, 27.14], [0.0, 2.07, 27.81], [0.0, 2.07, 29.81], [2.06, 4.12, 29.73], [2.07, 2.07, 42.84], [2.07, 0.01, 43.05], [2.07, 0.01, 40.81], [2.07, 2.07, 40.83], [2.07, 2.07, 38.72], [2.07, 0.01, 38.68], [2.07, 0.01, 36.54], [2.07, 2.07, 36.58], [2.07, 2.07, 34.43], [2.07, 0.01, 34.49], [2.07, 0.01, 32.55], [2.07, 2.07, 32.2], [0.01, 0.01, 42.84], [0.01, 2.07, 43.05], [0.01, 2.07, 40.81], [0.01, 0.01, 40.83], [0.01, 0.01, 38.72], [0.01, 2.07, 38.68], [0.01, 2.07, 36.55], [0.01, 0.01, 36.58], [0.01, 0.01, 34.43], [0.01, 2.07, 34.4], [0.01, 2.07, 31.89], [0.01, 0.01, 32.2]], "relaxed_positions_A": [[0.0, 2.06, 7.35], [2.05, 4.12, 7.7], [2.06, 4.12, 9.66], [0.0, 4.12, 10.38], [2.06, 2.06, 10.38], [0.0, 2.06, 11.09], [0.0, 2.06, 13.07], [2.06, 0.0, 13.29], [0.0, 2.06, 15.82], [2.06, 0.0, 16.04], [2.06, 0.0, 18.02], [0.0, 0.0, 18.73], [2.06, 2.06, 18.73], [0.0, 2.06, 19.45], [0.0, 2.06, 21.43], [2.06, 0.0, 21.64], [0.0, 2.06, 24.18], [2.06, 0.0, 24.39], [2.06, 0.0, 26.36], [0.0, 0.0, 27.1], [2.06, 2.06, 27.1], [0.0, 2.06, 27.78], [0.0, 2.06, 29.8], [2.06, 4.12, 29.72], [2.06, 2.06, 42.88], [2.06, 0.0, 43.1], [2.06, 0.0, 40.86], [2.06, 2.06, 40.88], [2.06, 2.06, 38.76], [2.06, 0.0, 38.73], [2.06, 0.0, 36.57], [2.06, 2.06, 36.62], [2.06, 2.06, 34.48], [2.06, 0.0, 34.48], [2.06, 0.0, 32.54], [2.06, 2.06, 32.22], [0.0, 0.0, 42.88], [0.0, 2.06, 43.1], [-0.0, 2.06, 40.86], [0.0, 0.0, 40.88], [0.0, 0.0, 38.76], [0.0, 2.06, 38.73], [0.0, 2.06, 36.58], [0.0, 0.0, 36.62], [0.0, 0.0, 34.48], [0.0, 2.06, 34.41], [0.0, 2.06, 31.85], [0.0, 0.0, 32.22]], "largest_force_eV_per_A": 0.024}, "notes_on_the_results": {"warnings": ["The Fermi level has reached r²SCAN's own conduction band, whose carriers hold it back, so the barriers are less sure. The edges are read just behind the relaxed atoms.", "A negative barrier's size isn't reliable, since the edges were corrected after the charge had settled, and the k-mesh misses the band's extremum. It means that there is little or no barrier, and that the other is about the gap."]}, "run_times": ["structure search with the learned potential PET-MAD and D3 (48 atoms): 95 s on 16 vCPUs (AMD EPYC).", "r²SCAN+rVV10 potentials and edges of a bulk crystal in our DFT code (8 atoms): 6 s on 16 vCPUs (AMD EPYC).", "HSE06 band edges of a bulk crystal in our DFT code (8 atoms): 8 s on 16 vCPUs (Intel Xeon).", "r²SCAN+rVV10 relaxation of a slab in our DFT code (48 atoms): 667 s on 16 vCPUs (Intel Xeon).", "r²SCAN+rVV10 single point of a slab in our DFT code (48 atoms): 229 s on 16 vCPUs (AMD EPYC).", "r²SCAN+rVV10 relaxation of a slab in our DFT code, 2 runs (24 atoms): 26 s each on 16 vCPUs (AMD EPYC).", "r²SCAN+rVV10 single point of a slab in our DFT code, 2 runs (24 atoms): 14 to 23 s each on 16 vCPUs (AMD EPYC)."]}